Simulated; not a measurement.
{"formula": "Ti4GeBi2", "space_group": "I4/mcm", "property": "Bader charges", "method": {"name": "r²SCAN, with Bader's analysis of the density", "program": "our DFT code", "known_error": "In our tests on over 100 crystals, our DFT code's and VASP's mean charges of an element differed by 0.01 e in the median, and by about 0.3 e at most, in perchlorates, where our DFT code's match a calculation with all the electrons."}, "notes": ["A Bader charge is not an oxidation state: in a salt it's usually smaller, and in an alloy it also counts how the atoms share the space.", "Our own script averages the atoms' charges, and gives any maximum of the density on a bond between two like atoms of a non-metal or metalloid to those atoms.", "Electrons between the atoms, as in an electride, count as an atom's unless the density has a maximum there.", "The values leave out spin–orbit coupling.", "The remaining notes are on the crystal's structure and ground state.", "r²SCAN can give a metal moments that are too large, or that the real one lacks, and can choose the wrong order."], "caution": "The crystal's structure or ground state is in some doubt; see the notes after the results.", "values": {"mean_charges_e": {"Ti": 1.02, "Ge": -1.64, "Bi": -1.22}, "mean_basin_volumes_Å3": {"Ti": 12.9, "Ge": 20.3, "Bi": 33.6}}, "structure": {"cell": {"a": 10.535, "c": 5.017}, "sites": [["Ti", "16k", 0.0852, 0.2031, 0], ["Ge", "4a", 0, 0, 0.25], ["Bi", "8h", 0.1406, 0.6406, 0]], "relaxed_in": "r²SCAN", "starting_structure": "a guess, made by putting other elements into another crystal's structure, and relaxing or resizing it with learned potentials"}, "ground_state": {"method": "r²SCAN", "program": "our DFT code", "energy_above_hull_meV_per_atom": 16, "magnetic_order": "antiferromagnetic", "kind_of_order_is_decided_in_this_method": false}, "notes_on_the_results": {"notes": ["The remaining notes are on the crystal's structure and ground state.", "The magnetic order is undecided, since the lowest states are too close to rank with confidence."]}, "run_times": {"this_property": ["Our DFT code, r²SCAN single point with Bader charges (28 atoms, 160 k-points, spin-polarised): 66 s on 16 vCPUs (AMD EPYC)."]}}